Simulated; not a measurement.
{"reaction": "Si(CH3)2(N(CH3)2)2 + Si(OH)2(OSiH3)2 → Si(CH3)2(N(CH3)2)(OSi(OH)(OSiH3)2) + HN(CH3)2", "site": "Si(OH)2(OSiH3)2 stands for a geminal silanol. The surface is silica.", "what": "Exchange. It breaks Si–N and H–O, and makes Si–O and H–N.", "about": "In area-selective deposition, unwanted growth often starts at a few sites or flaws of the surface that should stay bare. This is one first reaction at such a site, of a precursor, a fragment of one, an inhibitor, a co-reactant or a by-product. The second reactant is a small molecule that stands for one site of a surface, and its other groups only cap the bonds that would go on into the solid. It's free in the gas, so it lacks the solid's stiffness, crowding and neighbouring sites, and a cap that bends round and binds can set a value or a trend. Each molecule is taken as a monomer, though some dimerise, as many of Al's do. The entropies and rates are those of two free molecules, so they don't give a chance of sticking to a surface. The reaction was listed by rule, so the same pair may react faster in another way, and its molecules may never have been made. A complex may be held by a cap, and needn't be the lowest. Formulas show which atoms were joined at the start, and no multiple bonds.", "method": {"program": "PySCF 2.15.1, in Gaussian basis sets with density fitting. Elements beyond Kr have scalar-relativistic core potentials, and lighter ones no relativity.", "search": "The learned potential OrbMol-v2 searched each molecule's shapes, conformers and spins. It sought the path from random guesses with the bonds half made, and by drawing the free molecules together, and followed each saddle down on both sides. Isomers of one complex are taken to interconvert freely.", "structures": "The lowest few forms of each molecule and the lowest path's saddles were relaxed in ωB97X-D3(BJ), in def2-TZVP with def2-SVP on C and H. So were that path's intermediates, and the reactants' complex and the deepest one where the potential binds them by over 34 kJ/mol, in one whole spin. That functional also gave the harmonic vibrations (by finite differences), the dipoles, the Mayer bond orders and the Hirshfeld charges, whose free atoms are spherical, spin-restricted Hartree–Fock ones.", "energies": "Single points on those structures in def2-TZVPD, with no counterpoise correction. ωB97M-V is the main method, and each molecule has the spin that is lowest in it. Open shells are unrestricted, and so is a singlet saddle, pair's complex or molecule with a partly filled d shell, where ωB97X-D3(BJ) finds that lower. Those states were tested for stability only in that functional, from which the others start. The d⁰ molecules of Cr, Ru and Os were tested too, unless a doubt says otherwise, but are taken as open shells only where all four functionals prefer that by 8 kJ/mol or more, since exact exchange favours it. Other singlet molecules are restricted and untested. r²SCAN has no exact exchange, and usually puts barriers too low. Spin–orbit coupling is left out, but for the levels of free O, OH and halogen atoms, which are from separate first-order PBE0 runs in our DFT code.", "thermal_terms": "Ideal gases at 1 bar, of rigid rotors with unscaled harmonic vibrations, each in one conformer. The entropy of modes under about 100 cm⁻¹ is damped by Grimme's formula. All the methods share these terms.", "rates": "Transition-state theory from the free reactants over each saddle, with Eckart's tunnelling. That is in series with their meeting, as hard spheres 5 Å across, and with the products' parting, by detailed balance with such a meeting (or for a single product, with its falling apart at kT/h). They're forward rates, in the limit of high pressure, with any complex in a steady state. An error of 10 kJ/mol changes one eightfold at 300 °C. The shared entropies' error can be tenfold too, and isn't in the spread."}, "known_errors": ["Against measurements on small molecules, ωB97M-V missed three of our five marks. Its reaction enthalpies are off by 7 kJ/mol on average (8%) in 27 cases with no transition metal, which passed, and by 20 (24%) in 14 with one, which missed. Its 16 rates of abstraction are off threefold on average, which passed. Its 12 other rates are off twentyfold, and their changes between like cases by 106%, which missed. The worst are its only two of transition metals: Ti(NMe2)4 with NH3 is ten million times too slow, for no known reason, and Fe(CO)4 with H2, which changes spin, 20,000 times too fast. Its 20 activation energies are off by 7 kJ/mol (42%), which missed. In that order CCSD(T), which lacks that Ti case, is off by 6%, 16%, elevenfold, eightfold and 21%. Four more cases have no calculated rate. Nearly all the rates are of silanes and germanes, and none is of Mo, W, Ru, Rh or Ir, nor of an exchange between centres, a silylation, an addition to an oxo or a transfer of O.", "In 47 random cases with a rate, most of them small, a separate search from other random starts gave one over ten times higher in 1 (2%), by 300,000 times, and over ten times lower in 2.", "DFT refines only the potential's lowest saddle for a stage, unless that fails. ", "No site's model was checked against a measurement on a surface. So a small difference between two sites may be chance."], "molecules": {"Si(CH3)2(N(CH3)2)2": {"spin": "singlet", "reacting_bonds": ["Si–N 1.73 Å, order 1.09"], "charges_e": ["Si +0.43"], "dipole_D": 0.1, "symmetry_number": 2}, "Si(OH)2(OSiH3)2": {"spin": "singlet", "reacting_bonds": ["H–O 0.96 Å, order 0.93"], "dipole_D": 1.16, "symmetry_number": 1}, "Si(CH3)2(N(CH3)2)(OSi(OH)(OSiH3)2)": {"spin": "singlet", "reacting_bonds": ["Si–O 1.65 Å, order 1.07"], "charges_e": ["Si +0.47"], "dipole_D": 1.39, "symmetry_number": 1}, "HN(CH3)2": {"spin": "singlet", "reacting_bonds": ["H–N 1.01 Å, order 0.98"], "dipole_D": 1.07, "symmetry_number": 1}}, "reaction_enthalpy_at_298_K_kJ_mol": {"ωB97M-V": -79.9, "PW6B95-D3(BJ)": -84.1, "PBE0-D3(BJ)": -76.7, "r²SCAN-D4": -80.0, "range": "7.4 kJ/mol, 9% of their mean size", "signs": "agree"}, "of_which_zero_point_kJ_mol": 6.4, "reaction_entropy_at_298_K_J_mol_K": -38.4, "ωB97M-V_reaction_free_energy_at_1_bar_kJ_mol": {"100 °C": -65.9, "200 °C": -62.6, "300 °C": -59.2, "400 °C": -55.8}, "paths": [{"whole_spin": "singlet", "tries": 224, "path": "The lowest found. A lower one may exist.", "stages": [{"saddle_between": "the reactants' complex and the products' complex, by descents on the potential, whose saddle is like this one", "imaginary_mode_cm-1": "90i", "enthalpy_over_the_free_reactants_at_298_K_kJ_mol": {"ωB97M-V": 17.8, "PW6B95-D3(BJ)": 17.7, "PBE0-D3(BJ)": 21.8, "r²SCAN-D4": 20.4, "range": "4.1 kJ/mol, 21% of their mean size", "signs": "agree"}, "of_which_zero_point_kJ_mol": 16.8, "entropy_at_298_K_J_mol_K": -238.1, "parting": ["Si–N 1.92 Å, order 0.72", "H–O 1.73 Å, order 0.10"], "forming": ["Si–O 2.34 Å, order 0.27", "H–N 1.04 Å, order 0.86"], "charge_on_the_first_reactants_atoms_e": 0.38, "structure_Å": "C 0.00 0.00 0.00; H -0.29 0.00 1.06; H 0.29 1.04 -0.26; H -0.90 -0.24 -0.60; N 1.08 -0.93 -0.25; C 1.48 -0.91 -1.64; H 0.64 -1.13 -2.32; H 1.88 0.08 -1.93; H 2.27 -1.65 -1.84; Si 1.61 -2.11 0.94; C 3.26 -2.71 0.32; H 3.75 -1.97 -0.34; H 3.18 -3.67 -0.22; H 3.90 -2.89 1.19; C 1.48 -1.19 2.56; H 0.64 -1.51 3.18; H 1.44 -0.11 2.41; H 2.39 -1.43 3.13; N 0.26 -3.44 0.63; C 0.02 -3.73 -0.79; H -0.50 -2.89 -1.25; H -0.59 -4.65 -0.89; H 0.98 -3.89 -1.31; C -0.99 -3.18 1.37; H -0.78 -3.15 2.44; H -1.71 -3.99 1.17; H -1.42 -2.23 1.03; O 0.32 -3.77 4.48; H 0.17 -3.94 5.42; Si 1.72 -4.38 3.85; O 1.93 -3.94 2.36; H 0.75 -4.21 1.12; O 2.94 -3.91 4.86; Si 4.50 -3.63 4.47; H 5.05 -4.71 3.61; H 4.65 -2.34 3.74; H 5.29 -3.55 5.72; O 1.65 -6.03 3.96; Si 1.67 -7.00 2.64; H 1.40 -8.39 3.10; H 0.62 -6.63 1.66; H 2.99 -6.98 1.95"}], "lowest_complexes_found": [{"what": "the products' complex", "enthalpy_over_the_free_reactants_at_298_K_kJ_mol": {"ωB97M-V": -125.8, "PW6B95-D3(BJ)": -129.1, "PBE0-D3(BJ)": -126.0, "r²SCAN-D4": -128.4, "range": "3.3 kJ/mol, 3% of their mean size", "signs": "agree"}, "entropy_at_298_K_J_mol_K": -215.7, "parting": ["Si–N 4.96 Å, order 0.00", "H–O 4.64 Å, order 0.00"], "forming": ["Si–O 1.65 Å, order 1.07", "H–N 1.01 Å, order 0.97"], "charge_on_the_first_reactants_atoms_e": 0.27}, {"what": "the reactants' complex", "enthalpy_over_the_free_reactants_at_298_K_kJ_mol": {"ωB97M-V": -51.5, "PW6B95-D3(BJ)": -45.5, "PBE0-D3(BJ)": -52.8, "r²SCAN-D4": -56.0, "range": "10.5 kJ/mol, 20% of their mean size", "signs": "agree"}, "entropy_at_298_K_J_mol_K": -228.6, "parting": ["Si–N 1.75 Å, order 0.98", "H–O 0.99 Å, order 0.88"], "forming": ["Si–O 3.83 Å, order 0.00", "H–N 1.83 Å, order 0.09"], "charge_on_the_first_reactants_atoms_e": 0.25}]}], "rates": {"°C": [100, 200, 300, 400], "log10_rate_constant_cm3_per_molecule_and_s": {"ωB97M-V": [-21.3, -20.6, -20.2, -19.8], "PW6B95-D3(BJ)": [-21.3, -20.6, -20.1, -19.8], "PBE0-D3(BJ)": [-21.9, -21.1, -20.5, -20.1], "r²SCAN-D4": [-21.7, -20.9, -20.4, -20.0], "range": [0.6, 0.5, 0.4, 0.3]}, "ωB97M-V_log10_chance_per_collision": [-11.8, -11.1, -10.7, -10.3], "ωB97M-V_limited_at_300_°C_by": "a saddle", "ωB97M-V_tunnelling_factor_at_the_highest_saddle": [1.0, 1.0, 1.0, 1.0]}, "doubts": ["Some of these results are doubtful; see the notes after them."], "notes_on_the_results": {"doubts": ["On the potential the singlet saddle's descent towards the products stops in a strained form, about 79 kJ/mol over them. The way between the two wasn't sought, so the barrier may be higher."]}, "run_times": ["search over shapes, conformers and spins, with the learned potential OrbMol-v2, 2 runs (27 to 32 atoms): 131 to 371 s each on 16 vCPUs (AMD EPYC).", "ωB97X-D3(BJ) relaxations and vibrations, and single points in four functionals, in PySCF, 2 runs (15 to 27 atoms): 1,181 to 2,065 s each on 8 vCPUs (AMD EPYC).", "search over shapes, conformers and spins, with the learned potential OrbMol-v2, 2 runs (10 to 15 atoms): 25 to 82 s each on 4 vCPUs (AMD EPYC).", "ωB97X-D3(BJ) relaxations and vibrations, and single points in four functionals, in PySCF (32 atoms): 2,597 s on 32 vCPUs (Intel Xeon).", "ωB97X-D3(BJ) relaxations and vibrations, and single points in four functionals, in PySCF (10 atoms): 95 s on 4 vCPUs (AMD EPYC).", "search for a reaction's path, with the learned potential OrbMol-v2, 2 runs (42 atoms): 2,391 to 2,480 s each on 16 vCPUs (AMD EPYC).", "ωB97X-D3(BJ) saddle search and vibrations, and single points in four functionals, in PySCF (42 atoms): 11,732 s on 32 vCPUs (AMD EPYC).", "ωB97X-D3(BJ) relaxation of a complex, its vibrations, and single points in four functionals, in PySCF, 2 runs (42 atoms): 10,042 to 10,705 s each on 32 vCPUs (AMD EPYC)."]}